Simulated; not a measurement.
{"subject": "Segregation of Hf to the (10-12)[1-210] symmetric tilt boundary of Ru (hcp)", "series": ["Guests at the (10-12)[1-210] symmetric tilt boundary of Ru (hcp), in which the guest changes", "Hf at the grain boundaries of Ru (hcp), in which the boundary changes", "Hf at the (10-12)[1-210] symmetric tilt boundary of hcp metals, in which the host changes"], "method": "Plane-wave PAW r²SCAN, at a cutoff of 450 eV, with no spin–orbit coupling, zero-point energy or entropy. The periodic cell has 128 sites and one guest for every 0.69 nm² of the boundary, 8.3 Å from its images. Its size is fixed, and its second boundary, whose atoms are held, is 12.7 Å away. The learned potential PET-MAD proposed forms at the boundary from 21 starts. r²SCAN relaxed 6 of those forms, mostly the likeliest to be lowest. The perfect crystal, in a cell of 96 sites, was searched likewise. The starts had the guest both on sites and in holes, and an atom that it replaces goes to the perfect crystal. A guest beside a vacancy wasn't tried, and a large one may lie lower there. Relaxations ran to 0.015 eV/Å, looser than the program's default, on 6 k-points with a Gaussian smearing of 0.25 eV. Each energy is a single point on 36 k-points, at a smearing of 0.15 eV, with a search for lower electronic states, extrapolated to no smearing. In those the program solves a few k-points and interpolates to the rest, which isn't its default, and the search's trials take a coarser mesh. The other cells' meshes are about as dense. The other methods are such single points on r²SCAN's lowest structures, scaled to their own volume of Ru: PBEsol (360 eV, lengths × 0.9954) and RPBE (360 eV, lengths × 1.0116). Neighbours are an element's atoms up to 1.25 times as far as its nearest. A segregation energy is a form's energy less that of the guest's lowest form in the perfect crystal, so a negative one means that the boundary binds it. Whether the guest would dissolve or precipitate isn't tested.", "known_errors": "In our tests on 14 cases in metals, twice the area moved the lowest segregation energy by 0.04 eV on average (6% of the mean size, and at most 0.20 eV), and the change in the work of separation by 0.05 eV on average (5% of the mean size, and at most 0.39 eV). Harder searches on other potentials found a form over 0.05 eV lower, in the bulk or at the boundary, in none of 40 random cases, and on the faces in 1 of 40.", "lab_check": "This sort missed its lab check, of segregation energies in metals. Differences between guests' enthalpies in one metal were off by 0.43 eV, or 139% of their measured size. The median of three of our higher-energy boundaries stood for a polycrystal. Ours is the lowest site's energy at 0 K, while a measurement is made hot, and averages over many sites.", "clean_boundary": {"method": "r²SCAN", "crystal": "hcp", "disorientation_deg": 84.59, "energy_J_m2": 0.97, "excess_volume_A": 0.09, "work_of_separation_J_m2": 5.69, "roomiest_hole_radius_A": 1.89, "roomiest_hole_radius_in_the_bulk_A": 1.89, "repeat_in_coincidence_cells": 1, "found_by": "A search of 2,447 trials on interatomic potentials, ranked by the learned PET-MAD, varied the grains' slide, the boundary's number of atoms and its repeat, at the crystal's composition. r²SCAN relaxed the lowest candidates, and this is the lowest of those that ended soundly, or the simplest that ties with it."}, "in_the_perfect_crystal": [{"form": "in place of Ru", "r²SCAN": {"site_without_the_guest": {"neighbours": "12 Ru at a mean 2.67 Å", "Voronoi_volume_A3": 13.5}, "guest_to_neighbours_A": {"Ru": [2.71, 2.71, 2.71, 2.71, 2.71, 2.71, 2.76, 2.76, 2.76, 2.76, 2.76, 2.76]}, "guest_Voronoi_volume_A3": 14.4, "largest_move_of_the_host_A": 0.06, "guest_Bader_charge_e": 1.61}}], "at_the_boundary": [{"form": "in place of Ru, on the plane (the roomiest site)", "such_places_per_nm2": 5.84, "r²SCAN": {"site_without_the_guest": {"neighbours": "13 Ru at a mean 2.79 Å", "Voronoi_volume_A3": 14.8}, "guest_to_neighbours_A": {"Ru": [2.63, 2.72, 2.72, 2.79, 2.79, 2.79, 2.79, 2.95, 2.95, 2.95, 2.95, 2.97, 2.97]}, "guest_Voronoi_volume_A3": 15.7, "largest_move_of_the_host_A": 0.11, "guest_Bader_charge_e": 1.66, "segregation_energy_eV": -0.87}}, {"form": "in place of Ru, 1.3 Å from the plane", "such_places_per_nm2": 11.68, "r²SCAN": {"site_without_the_guest": {"neighbours": "12 Ru at a mean 2.68 Å", "Voronoi_volume_A3": 13.6}, "guest_to_neighbours_A": {"Ru": [2.67, 2.67, 2.72, 2.73, 2.73, 2.75, 2.75, 2.76, 2.76, 2.79, 2.79, 2.94]}, "guest_Voronoi_volume_A3": 14.7, "largest_move_of_the_host_A": 0.18, "guest_Bader_charge_e": 1.61, "segregation_energy_eV": -0.35}}, {"form": "in place of Ru, 3.4 Å from the plane", "such_places_per_nm2": 11.68, "r²SCAN": {"site_without_the_guest": {"neighbours": "12 Ru at a mean 2.68 Å", "Voronoi_volume_A3": 13.6}, "guest_to_neighbours_A": {"Ru": [2.68, 2.73, 2.73, 2.73, 2.73, 2.75, 2.75, 2.76, 2.77, 2.77, 2.8, 2.8]}, "guest_Voronoi_volume_A3": 14.7, "largest_move_of_the_host_A": 0.13, "guest_Bader_charge_e": 1.63, "segregation_energy_eV": -0.25}}, {"form": "in place of Ru, 2.9 Å from the plane", "such_places_per_nm2": 11.68, "r²SCAN": {"site_without_the_guest": {"neighbours": "12 Ru at a mean 2.68 Å", "Voronoi_volume_A3": 13.6}, "guest_to_neighbours_A": {"Ru": [2.65, 2.65, 2.7, 2.7, 2.7, 2.72, 2.73, 2.76, 2.76, 2.81, 2.81, 2.98]}, "guest_Voronoi_volume_A3": 14.6, "largest_move_of_the_host_A": 0.09, "guest_Bader_charge_e": 1.6, "segregation_energy_eV": -0.16}}, {"form": "in place of Ru, 1.9 Å from the plane", "such_places_per_nm2": 11.68, "r²SCAN": {"site_without_the_guest": {"neighbours": "12 Ru at a mean 2.69 Å", "Voronoi_volume_A3": 13.6}, "guest_to_neighbours_A": {"Ru": [2.59, 2.59, 2.64, 2.64, 2.69, 2.75, 2.75, 2.8, 2.8, 2.92, 2.93, 2.96]}, "guest_Voronoi_volume_A3": 14.6, "largest_move_of_the_host_A": 0.12, "guest_Bader_charge_e": 1.58, "segregation_energy_eV": -0.11}}, {"form": "in place of Ru, on the plane (the tightest site)", "such_places_per_nm2": 5.84, "r²SCAN": {"site_without_the_guest": {"neighbours": "11 Ru at a mean 2.61 Å", "Voronoi_volume_A3": 12.9}, "guest_to_neighbours_A": {"Ru": [2.59, 2.59, 2.59, 2.59, 2.69, 2.69, 2.69, 2.69, 2.69, 2.79, 2.79]}, "guest_Voronoi_volume_A3": 13.9, "largest_move_of_the_host_A": 0.09, "guest_Bader_charge_e": 1.53, "segregation_energy_eV": 0.19}}], "lowest_form": {"segregation_energy_eV": {"r²SCAN": -0.87, "PBEsol": -0.93, "RPBE": -0.84}, "agreement": "The methods agree on the sign. In r²SCAN, PBEsol and RPBE the boundary binds the guest. They span 0.09 eV, or 10% of the largest."}, "cohesion": {"method": "The cell is parted at the weakest cut that was found for the clean boundary (others may be as weak) by 13 Å of vacuum, with a dipole correction, and relaxed. The change in the work of separation is the guest's energy on the faces less that in its lowest form at the boundary (Rice and Wang's measure), so a positive one strengthens it and a negative one embrittles it. This is ideal brittle parting, with no plasticity, and it matters only as far as the guest gathers there. r²SCAN relaxed 4 of the potential's forms on the faces.", "lab_check": "This sort passed its lab check, of the sign of a guest's effect on cohesion in metals. Most of those measurements are loose, and the size of the change is unchecked.", "with_the_guest_in_its_lowest_form_on_or_just_under_either_face": {"form": "in place of Ru, 0.6 Å beneath the outermost plane of a face, though open to the vacuum", "r²SCAN": {"site_without_the_guest": {"neighbours": "9 Ru at a mean 2.64 Å"}, "guest_off_that_site_A": 0.36, "guest_to_neighbours_A": {"Ru": [2.67, 2.69, 2.69, 2.79, 2.8, 2.83, 2.83, 2.96, 2.96]}, "largest_move_of_the_host_A": 0.1, "guest_Bader_charge_e": 1.56, "change_in_work_function_eV": -0.13, "segregation_energy_eV": -1.12}, "change_in_work_of_separation_eV_per_guest": {"r²SCAN": -0.24, "PBEsol": -0.31, "RPBE": -0.18}, "at_this_coverage": {"r²SCAN": {"J_m2": -0.06, "percent_of_the_clean_work": -1.0}}, "agreement": "The methods agree on the sign. In r²SCAN, PBEsol and RPBE it lowers the work of separation of the boundary. They span 0.13 eV, or 42% of the largest."}, "with_the_guest_left_where_that_cut_finds_it": {"form": "in place of Ru, 1.1 Å beneath the outermost plane of a face, though open to the vacuum", "r²SCAN": {"site_without_the_guest": {"neighbours": "10 Ru at a mean 2.66 Å", "Voronoi_volume_A3": 17.3}, "guest_off_that_site_A": 0.36, "guest_to_neighbours_A": {"Ru": [2.64, 2.67, 2.67, 2.77, 2.77, 2.85, 2.86, 2.88, 2.88, 2.96]}, "largest_move_of_the_host_A": 0.16, "guest_Bader_charge_e": 1.61, "change_in_work_function_eV": -0.07, "segregation_energy_eV": -0.99}, "change_in_work_of_separation_eV_per_guest": {"r²SCAN": -0.11, "PBEsol": -0.12, "RPBE": -0.07}, "at_this_coverage": {"r²SCAN": {"J_m2": -0.03, "percent_of_the_clean_work": -0.5}}, "agreement": "The methods agree on the sign. In r²SCAN, PBEsol and RPBE it lowers the work of this parting, which isn't the easiest. They span 0.05 eV, or 42% of the largest."}}, "structure": {"about": "The lowest form at the boundary, relaxed in r²SCAN, in Å, from the guest outwards. The boundary is normal to z.", "cell": [[5.408, 6.333, 0.0], [-5.408, 6.333, 0.0], [0.0, 0.0, 25.388]], "atoms": "Hf 0.00 0.00 0.00; Ru 0.00 -2.63 0.00; Ru 2.72 -0.01 0.00; Ru -2.72 -0.01 0.00; Ru 1.38 1.98 1.39; Ru 1.38 1.98 -1.39; Ru -1.39 1.98 1.39; Ru -1.39 1.98 -1.39; Ru 1.36 -1.72 -1.97; Ru 1.36 -1.72 1.97; Ru -1.36 -1.72 1.97; Ru -1.36 -1.72 -1.97; Ru 0.00 0.29 -2.96; Ru 0.00 0.29 2.96; Ru 2.68 -2.58 0.00; Ru -2.69 -2.58 0.00; Ru 0.00 3.75 0.00; Ru 2.69 0.29 -2.93; Ru 2.69 0.29 2.93; Ru -2.70 0.29 -2.93; Ru -2.70 0.29 2.93; Ru 0.00 2.86 3.45; Ru 0.00 2.86 -3.45; Ru 1.36 -4.45 -1.32; Ru 1.36 -4.45 1.32; Ru -1.37 -4.45 -1.32; Ru -1.37 -4.45 1.32; Ru 0.00 -3.46 3.45; Ru 0.00 -3.46 -3.45; Ru 1.35 -1.46 -4.55; Ru 1.34 -1.46 4.55; Ru -1.35 -1.46 -4.55; Ru -1.35 -1.46 4.55; Ru 1.35 4.64 -1.95; Ru 1.35 4.64 1.95; Ru -1.36 4.64 -1.95; Ru -1.36 4.64 1.95; Ru 2.71 2.87 3.47; Ru 2.71 2.87 -3.47; Ru -2.71 2.87 3.47; Ru -2.71 2.87 -3.47; Ru 1.35 1.13 -5.05; Ru 1.35 1.13 5.05; Ru -1.36 1.13 -5.05; Ru -1.36 1.13 5.05; Ru 4.05 -1.47 4.54; Ru 4.05 -1.47 -4.54; Ru -4.06 -1.47 -4.54; Ru -4.06 -1.47 4.54; Ru 0.00 -6.33 0.00; Ru 4.05 1.12 -5.03; Ru 4.05 1.12 5.03; Ru -4.06 1.12 -5.03; Ru -4.06 1.12 5.03; Ru -0.01 -0.60 6.63; Ru -0.01 -0.60 -6.63; Ru 0.00 -6.04 -2.92; Ru 0.00 -6.04 2.93; Ru 0.00 3.14 -6.08; Ru 0.00 3.14 6.08; Ru 0.00 -3.20 -6.08; Ru 0.00 -3.20 6.08; Ru 2.70 -0.60 6.63; Ru 2.70 -0.60 -6.63; Ru -2.71 -0.60 6.63; Ru -2.71 -0.60 -6.63; Ru 2.70 3.13 -6.08; Ru 2.70 3.13 6.08; Ru -2.71 3.13 -6.08; Ru -2.71 3.13 6.08; Ru 1.35 1.42 -7.68; Ru 1.35 1.42 7.68; Ru -1.36 1.42 7.68; Ru -1.36 1.42 -7.68; Ru 1.35 -2.33 -8.17; Ru 1.35 -2.33 8.17; Ru -1.36 -2.33 8.17; Ru -1.36 -2.33 -8.17; Ru 0.00 5.73 6.62; Ru 0.00 5.73 -6.62; Ru 4.05 1.42 -7.68; Ru 4.05 1.42 7.68; Ru -4.06 1.42 7.68; Ru -4.06 1.42 -7.68; Ru 1.35 4.01 -8.17; Ru 1.35 4.01 8.17; Ru -1.36 4.01 -8.17; Ru -1.36 4.01 8.17; Ru 0.00 -0.33 -9.26; Ru 0.00 -0.33 9.26; Ru 2.70 -0.33 -9.25; Ru 2.70 -0.33 9.25; Ru -2.71 -0.33 -9.25; Ru -2.71 -0.33 9.25; Ru -0.01 2.25 9.78; Ru -0.01 2.25 -9.78; Ru 2.70 2.25 9.78; Ru 2.70 2.25 -9.78; Ru -2.71 2.25 9.78; Ru -2.71 2.25 -9.78; Ru -0.01 -4.09 9.78; Ru -0.01 -4.09 -9.78; Ru 1.35 -2.09 -10.74; Ru 1.35 -2.09 10.74; Ru -1.36 -2.09 -10.74; Ru -1.36 -2.09 10.74; Ru -0.01 6.00 -9.25; Ru 0.00 6.00 9.26; Ru 1.35 0.64 -11.38; Ru 1.35 0.64 11.39; Ru -1.36 0.64 -11.38; Ru -1.36 0.64 11.39; Ru 1.35 4.24 -10.74; Ru 1.35 4.24 10.74; Ru -1.36 4.24 -10.74; Ru -1.36 4.24 10.74; Ru 4.05 0.64 -11.38; Ru 4.05 0.64 11.39; Ru -4.06 0.64 -11.38; Ru -4.06 0.64 11.39; Ru -0.01 -1.21 -12.69; Ru -0.01 2.53 -12.69; Ru 2.70 -1.21 -12.69; Ru -2.71 -1.21 -12.69; Ru 2.70 2.53 -12.69; Ru -2.71 2.53 -12.69; Ru -0.01 -3.80 -12.69; Ru -0.01 5.12 -12.69"}, "run_times": ["relaxations with the learned potential PET-MAD, which propose the guest's sites, 3 runs (96 to 128 atoms): 126 to 260 s each on 16 vCPUs (AMD EPYC).", "r²SCAN relaxation, 13 runs (96 to 128 atoms): 79 to 645 s each on 8 vCPUs (AMD EPYC, AMD EPYC 9755, Intel Xeon).", "r²SCAN single point, with a search for lower electronic states, in the DFT code, 2 runs (96 atoms): 659 to 1,134 s each on 8 vCPUs (AMD EPYC, Intel Xeon).", "PBEsol stresses of the perfect crystal, for its lattice, in the DFT code (2 atoms): 13 s on 16 vCPUs (AMD EPYC).", "PBEsol single point, with a search for lower electronic states, in the DFT code, 2 runs (96 atoms): 295 to 544 s each on 8 vCPUs (AMD EPYC, Intel Xeon).", "RPBE stresses of the perfect crystal, for its lattice, in the DFT code (2 atoms): 13 s on 16 vCPUs (AMD EPYC).", "RPBE single point, with a search for lower electronic states, in the DFT code, 2 runs (96 atoms): 255 to 431 s each on 8 vCPUs (AMD EPYC, Intel Xeon).", "r²SCAN single point, with a search for lower electronic states, in the DFT code, 10 runs (128 to 129 atoms): 493 to 4,353 s each on 16 vCPUs (AMD EPYC, AMD EPYC 9755, Intel Xeon).", "PBEsol single point, with a search for lower electronic states, in the DFT code (128 atoms): 312 s on 16 vCPUs (Intel Xeon).", "PBEsol single point, with a search for lower electronic states, in the DFT code, 2 runs (128 atoms): 20 to 27 s each on one H200.", "RPBE single point, with a search for lower electronic states, in the DFT code (128 atoms): 487 s on 16 vCPUs (AMD EPYC).", "RPBE single point, with a search for lower electronic states, in the DFT code, 2 runs (128 atoms): 20 to 31 s each on one H200.", "r²SCAN relaxation, 4 runs (128 to 129 atoms): 396 to 765 s each on 16 vCPUs (AMD EPYC, AMD EPYC 9755, Intel Xeon).", "r²SCAN relaxation (128 atoms): 14 s on one H100.", "r²SCAN single point, with a search for lower electronic states, in the DFT code (128 atoms): 62 s on one H200.", "PBEsol single point, with a search for lower electronic states, in the DFT code, 2 runs (128 atoms): 27 to 31 s each on one H100.", "RPBE single point, with a search for lower electronic states, in the DFT code, 2 runs (128 atoms): 41 to 45 s each on one H100."]}